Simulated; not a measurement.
{"property": "nucleation of a metal on a surface: a small cluster", "metal": "Ta", "atoms": 3, "substrate": "Ru(0001), with a full layer of H in fcc hollows", "series": ["Ta clusters on Ru(0001), with a full layer of H in fcc hollows, by the number of atoms", "Clusters of 3 atoms on Ru(0001), with a full layer of H in fcc hollows, by the metal", "Clusters of 3 Ta atoms, by the substrate"], "slab": "The slab was cut from the bulk crystal, with 4 atomic layers. The lowest 2 are held at the bulk's places. Its cell has 80 atoms.", "method": "Plane-wave PAW DFT, with a dipole correction, a 3×3 k-mesh and 0.15 eV of Gaussian smearing, from which the energies are extrapolated to none. r²SCAN+rVV10 (cutoff 510 eV) chose the structures. RPBE (510 eV) and PBEsol (510 eV) relaxed those again wherever they give a value, with no wider search. All are on r²SCAN+rVV10's lattice. In the DFT code each final energy had a search for lower electronic states with collinear spins, which doesn't try every magnetic order. There is no spin–orbit, zero-point or thermal term, and no vibrations were calculated. The free atom is in each method's lowest state, which needn't be the real atom's.", "search": "The learned potentials PET-MAD-S v1.6.0 and PET-OMat-S v1.0.0 (with D3) and a third one relaxed 530 random, grown and altered starts, and any that split or came within 4.3 Å of its periodic image was dropped. r²SCAN+rVV10 at 450 eV on a 2×2 k-mesh shifted off Γ began to relax 8 of their low structures, and went on with 2, of which 1 had the full settings. A potential also chose some of the relaxations' steps, but every structure here ends on DFT's own forces (at most 0.06 eV/Å, or 0.08 in the other relaxed methods).", "definitions": "On the learned potentials most of this metal's clusters break bonds of this surface, so flat and heaped ones aren't compared. The energies are of the lowest structure that was met by relaxing clusters onto the surface, and include any reaction, so the binding against free atoms is only a lower bound. A positive binding is a gain.", "known_errors": "This method missed our own marks against measurements. In r²SCAN+rVV10, dimers' binding on metals had a median error of 47% (0.09 eV; always guessing the measured median gives 34%), too strong in 6 of 14, with the right sign in 10 of 11 changes over 0.1 eV. Lone atoms' binding, nearly all on metals, had a median error of 26% (0.53 eV; always guessing the measured median gives 15%), too strong in 21 of 26, with the right sign in 48 of 62 changes over 0.1 eV. Whether the flat cluster of six is the lower gave the observed wetting in 50 of 59 pairs, and wrongly said 'wets' in 9 and 'does not wet' in 0, while guessing that metals alone are wetted gets 50. No nitride, silica or passivated face was among these. A search of twice the effort from another seed, on 5 random pairs of this sort, ended over 0.1 eV lower for 3 of 10 structures and as much higher for 1 (by at most 0.6 eV, or 4% of that one's binding against free atoms).", "doubts": ["Some of these results are doubtful; see the notes after them."], "energies_eV": {"binding per atom, against lone adatoms": {"r²SCAN+rVV10": 1.13, "RPBE": 1.15, "PBEsol": 1.08}, "energy per atom over the bulk metal": {"r²SCAN+rVV10": 0.52, "RPBE": 0.51, "PBEsol": 0.69}, "binding per atom, against free atoms": {"r²SCAN+rVV10": 7.79, "RPBE": 6.97, "PBEsol": 8.24}}, "agreement_on_the_sign": {"binding per atom, against lone adatoms": "all 3 methods agree"}, "structures_in_r²SCAN+rVV10": {"surface_cell_ang": [[10.79, 0.0], [-5.39, 9.34]], "lowest": {"shape": "planar", "distances_between_neighbours_ang": [2.72, 2.74, 2.87], "each_atom's_nearest_in_the_slab_ang": ["H 1.94, H 1.95, Ru 2.45, Ru 2.61, Ru 2.63", "H 1.94, H 1.94, H 2.06, H 2.17, Ru 2.42, Ru 2.61, Ru 2.75", "H 1.94, H 1.94, H 2.10, H 2.11, Ru 2.50, Ru 2.53, Ru 2.67"], "heights_over_the_clean_slab's_highest_atom_but_H_ang": [2.02, 2.04, 2.11], "slab_bonds_parted": {"H–Ru": 11}, "largest_move_of_a_slab_atom_but_H_ang": 0.19, "bader_charge_e": 3.96, "atoms'_Hirshfeld_moments_muB": [0.0, 0.0, 0.0], "moment_of_the_cell_muB": 0.0, "work_function_eV": 3.89, "binding_within_the_cluster_lifted_off_and_frozen_eV": 7.68, "binding_of_that_frozen_cluster_to_the_slab_eV": 15.67, "distance_to_its_periodic_image_ang": 7.9, "atoms_from_its_middle_ang": ["Ta -1.39 -0.68 -0.04", "Ta 1.34 -0.94 -0.02", "Ta 0.05 1.62 0.05"], "nearest_slab_atoms_ang": ["H -1.35 0.85 1.15", "H -0.11 -1.69 1.03", "H 1.27 0.60 1.17", "H 1.57 -2.97 -0.26", "H 1.56 2.72 -0.91", "H -1.07 3.24 -0.68", "H 2.95 0.18 -0.94", "Ru 0.12 -1.30 -2.08", "Ru -2.58 -1.31 -2.09", "Ru -1.23 1.05 -2.01", "Ru 1.55 1.04 -1.91", "Ru 2.92 -1.29 -2.06", "Ru 0.16 3.41 -1.93", "H -3.82 -2.01 -0.97", "Ru 1.52 -3.52 -1.88", "H 4.21 -2.06 -1.00"]}}, "lone_adatom": {"binding_against_the_free_atom_eV": {"r²SCAN+rVV10": 6.65, "RPBE": 5.81, "PBEsol": 7.16}, "in_r²SCAN+rVV10": {"each_atom's_nearest_in_the_slab_ang": ["H 2.02, H 2.04, H 2.20, Ru 2.30, Ru 2.35, Ru 2.61"], "heights_over_the_clean_slab's_highest_atom_but_H_ang": [1.79], "slab_bonds_parted": {"H–Ru": 4}, "largest_move_of_a_slab_atom_but_H_ang": 0.25, "bader_charge_e": 1.27, "atoms'_Hirshfeld_moments_muB": [0.0], "moment_of_the_cell_muB": 0.0, "work_function_eV": 4.14}}, "free_atom's_unpaired_electrons": {"r²SCAN+rVV10": 3.0, "RPBE": 3.0, "PBEsol": 3.0}, "bulk_metal_cohesive_energy_eV": {"r²SCAN+rVV10": 8.3, "RPBE": 7.48, "PBEsol": 8.93}, "clean_slab_in_r²SCAN+rVV10": {"work_function_eV": 5.06}, "other_runs": "Those of the lone adatom, the clean slab and the other references are in this pair's record of two atoms, and each smaller cluster's in its own.", "notes_on_the_results": {"doubts": ["On the learned potentials, bonds of the slab parted under 100% of the clusters of four that were let down on it. Such structures are many, so a lower one may well have been missed, for the lone adatom too."]}, "run_times": ["relaxations with a learned potential, and not DFT, 2 runs (83 atoms): 7 to 16 s each on one shared H100.", "search for a cluster's structures on the learned potential PET-MAD-S v1.6.0 (83 atoms): 1,377 s on 8 vCPUs (AMD EPYC).", "search for a cluster's structures on the learned potential PET-OMat-S v1.0.0 (83 atoms): 547 s on 8 vCPUs (Intel Xeon).", "r²SCAN+rVV10 points of a first look at a cluster, in the DFT code, 5 runs (83 atoms): 97 to 419 s each on 8 vCPUs (AMD EPYC 9755, Intel Xeon).", "r²SCAN+rVV10 points of a first look at a cluster (first steps chosen on PET-MAD-S v1.6.0, corrected to them), in the DFT code (83 atoms): 80 s on 8 vCPUs (AMD EPYC).", "r²SCAN+rVV10 points of a first look at a cluster (first steps chosen on PET-OMat-S v1.0.0, corrected to them), in the DFT code, 2 runs (83 atoms): 79 to 193 s each on 8 vCPUs (AMD EPYC, Intel Xeon).", "r²SCAN+rVV10 points that relax a cluster (first steps chosen on PET-OMat-S v1.0.0, corrected to them), in the DFT code (83 atoms): 255 s on 8 vCPUs (Intel Xeon).", "r²SCAN+rVV10 points that relax a cluster, with the search for lower states (first steps chosen on PET-OMat-S v1.0.0, corrected to them), in the DFT code (83 atoms): 3,276 s on 16 vCPUs (Intel Xeon).", "RPBE points that relax a cluster, with the search for lower states (first steps chosen on PET-OMat-S v1.0.0, corrected to them), in the DFT code (83 atoms): 624 s on 16 vCPUs (AMD EPYC).", "PBEsol points that relax a cluster, with the search for lower states (first steps chosen on PET-OMat-S v1.0.0, corrected to them), in the DFT code (83 atoms): 750 s on 16 vCPUs (AMD EPYC 9755).", "r²SCAN+rVV10 single points of a cluster lifted off its slab, with the search for lower states, in the DFT code (3 atoms): 199 s on 8 vCPUs (AMD EPYC 9755)."]}